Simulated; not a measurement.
{"material": "R-3m BaTiF₆(10-10) on Ia-3 Lu₂O₃(100)", "family": "junctions of semiconductors and insulators", "design": {"substrate": "Lu2O3", "film": "BaTiF6", "fit": 1}, "method": "One abrupt interface between two stoichiometric slabs in vacuum, at 0 K, with the film strained to the substrate. Indices are on the axes of each space group's standard setting. Each crystal was relaxed beforehand in r²SCAN+rVV10 in VASP. The learned potential PET-MAD ranked its faces and endings, and with D3 chose the arrangement, and but for magnetic metals and some other magnets set the film's thinning and inner displacements and each slab's far face, which DFT holds as they are. r²SCAN+rVV10 in our DFT code (PAW, 480 eV, dipole correction) relaxed up to 6 Å on each side of the interface, and the same atoms of each slab alone, for up to three pairs of endings. The values are those of the pair with the highest work of separation less the cost of its two cuts, which is the potential's less what the bare slabs gain in DFT. Band edges are those of the unstrained bulk crystals in HSE06, plus any spin–orbit shift from r²SCAN in VASP, lined up by the atoms' potentials in each slab's middle, and followed to the interface along any field there.", "check_against_measurements": {"summary": "The valence offsets were compared with published measurements on 103 pairs, whatever face was measured, and the conduction offsets on 40, many of them derived from measured gaps. They were 0.91 and 0.93 eV off (root mean square). Half of the valence offsets were within 0.38 eV, but 19 missed by over 1 eV, and the worst by 3.9 eV. Sorted afterwards, those with a face that is said to be made neutral by a partly filled plane, or with a warning of a field, did no better than predicting no change, and those with a gap of over 6 eV were about 1.2 eV off. The work and the dipole are unchecked. About a fifth of the library was added after this comparison: most of its magnets, ordered alloys and semimetals, every crystal of over 24 atoms, and those with Pr, Nd or a noble gas.", "properties": {"valence offset": {"bar": "missed, with a mean error in a change of 0.92 eV, against a bar of 0.35 and 1.76 for predicting no change", "least_change_taken_as_resolved": "0.95 eV"}, "conduction offset": {"bar": "missed, with a mean error in a change of 0.70 eV, against a bar of 0.35 and 1.42 for predicting no change", "least_change_taken_as_resolved": "0.95 eV"}}}, "warnings": ["The 4f electrons of Lu are held in the core, as for a trivalent atom, by pslibrary's PAW files with an added f projector that was set by agreement with VASP.", "Only those faces of Lu₂O₃ that have small cells were tried, so it may have one of lower energy.", "Nothing tests how far the two crystals would react in time, or whether this interface could be grown. Other faces, endings or oxygen contents can give very different values."], "caution": "Some of these results are doubtful; see the notes after them.", "substrate": {"formula": "Lu2O3", "space_group": "Ia-3", "face": "(100)", "cells_in_the_ending": 1, "outer_planes_before_relaxing": "O₂, Lu₂ at 1.2 Å, Lu₂ at 1.6 Å, O₆ at 2.4 Å (the cut goes through a plane of O₈, and leaves it partly filled, with O₂)", "on_the_relaxed_bare_face": "each element's outermost atom lies at a depth of 0.0 Å for O and 1.1 Å for Lu", "hse06_gap_eV": 5.72, "r2scan_rvv10_gap_without_spin_orbit_coupling_eV": 4.64, "spin_orbit_coupling_included": true, "bare_ionisation_energy_eV": 7.8, "bare_electron_affinity_eV": 2.09}, "film": {"formula": "BaTiF6", "space_group": "R-3m", "face": "(10-10)", "cells_in_the_ending": 1, "outer_planes_before_relaxing": "F, F₂ at 0.7 Å, BaTi at 1.5 Å, F₃ at 2.2 Å (the cut goes through a plane of F₃, and leaves it partly filled, with F)", "on_the_relaxed_bare_face": "each element's outermost atom lies at a depth of 0.0 Å for F, 1.3 Å for Ti and 1.6 Å for Ba", "note": "The lattice lengths are the unstrained crystal's, and the bare levels the strained film's.", "hse06_gap_eV": 6.64, "r2scan_rvv10_gap_without_spin_orbit_coupling_eV": 4.98, "spin_orbit_coupling_included": true, "bare_ionisation_energy_eV": 10.57, "bare_electron_affinity_eV": 3.93}, "fit": "2 cells of BaTiF₆(10-10) on 1 of Lu₂O₃(100), with [1-21-3] along [001], in 104.8 Å² and 304 atoms; the film is strained by +0.9% and −1.4% in the plane and +0.8% along its normal", "values": {"valence_offset_eV": -3.41, "conduction_offset_eV": -2.49, "work_of_separation_J_per_m2": 1.22, "shortest_distance_across_A": 1.7, "interface_dipole_eV": -0.64, "alignment": "staggered (type II), with the lower conduction edge in BaTiF₆ and the higher valence edge in Lu₂O₃"}, "standard_errors": {}, "definitions": {"valence_offset_eV": "The film's valence edge less the substrate's.", "conduction_offset_eV": "The film's conduction edge less the substrate's.", "work_of_separation_J_per_m2": "The energy to part the interface into two relaxed slabs, with the film still strained.", "shortest_distance_across_A": "The shortest distance between an atom of the substrate and one of the film.", "interface_dipole_eV": "How far joining raises the film's levels against the substrate's, from where a common vacuum level puts them."}, "search": ["the learned potential PET-MAD, with D3's dispersion, relaxed 96 placings of 2 pairs of endings, and has a work of separation of 1.35 J/m² for this one", "Lu₂O₃ ends, before relaxing and in one cell of its face, in O₂, Lu₂ at 1.2 Å, Lu₂ at 1.6 Å, O₆ at 2.4 Å (the cut goes through a plane of O₈, and leaves it partly filled, with O₂)", "BaTiF₆ ends, before relaxing and in one cell of its face, in F, F₂ at 0.7 Å, BaTi at 1.5 Å, F₃ at 2.2 Å (the cut goes through a plane of F₃, and leaves it partly filled, with F)"], "other_endings": ["in the same DFT with Lu₂O₃ ending in O, Lu₂ at 1.2 Å, Lu₂ at 1.6 Å, O₇ at 2.4 Å (the cut goes through a plane of O₈, and leaves it partly filled, with O), which ranks 0.27 J/m² behind: valence offset −4.83 eV, conduction offset −3.91 eV, dipole −0.14 eV and work of separation 1.01 J/m², with a bare ionisation energy of 5.88 eV for Lu₂O₃ and Ti–O nearest across (its joined cell's furthest atom, of F, moved 3.04 Å; less sure, for a field in a slab, states deep in a bare slab's gap, a rearranged joined cell and the start of a reaction or of mixing)"], "bonding": "shortest distance across 1.70 Å (Ti–O, the film's atom first); contacts within 1.17 times their covalent radii and 0.7 Å of both atoms' shortest: Ti–O 1.0 per nm² at 1.70 Å, F–Lu 6.7 per nm² at 2.22–2.55 Å, Ba–O 1.0 per nm² at 2.39 Å", "structure": {"cell_A": [[10.239, 0.0, 0.0], [0.0, 10.239, 0.0], [0.0, 0.0, 57.6]], "symbols": "O O Lu Lu Lu Lu O O O O O O O O O O Lu Lu Lu Lu Lu Lu Lu Lu O O O O O O O O O O O O Lu Lu Lu Lu Lu Lu Lu Lu O O O O O O O O O O O O Lu Lu Lu Lu Lu Lu Lu Lu O O O O O O O O O O O O Lu Lu Lu Lu Lu Lu Lu Lu O O O O O O O O O O O O Lu Lu Lu Lu Lu Lu Lu Lu O O O O O O O O O O O O Lu Lu Lu Lu Lu Lu Lu Lu O O O O O O O O O O O O Lu Lu Lu Lu Lu Lu Lu Lu O O O O O O O O O O Lu Lu Lu Lu O O F F F Ba Ti F F F F F F Ba Ti F F F F F F Ba Ti F F F F F F Ba Ti F F F F F F Ba Ti F F F F F F Ba Ti F F F F F F Ba Ti F F F F F F Ba Ti F F F F F F Ba Ti F F F F F F Ba Ti F F F F F F Ba Ti F F F F F F Ba Ti F F F F F F Ba Ti F F F F F F Ba Ti F F F F F F Ba Ti F F F F F F Ba Ti F F F F F F Ba Ti F F F F F F Ba Ti F F F", "substrate_atoms": 160, "positions_from_the_learned_potential_A": [[8.83, 6.4, 7.08], [6.52, 3.85, 7.09], [5.66, 2.55, 8.32], [9.7, 7.69, 8.32], [2.56, 0.0, 8.71], [7.68, 5.13, 8.23], [1.32, 8.5, 9.11], [9.05, 3.71, 9.38], [6.3, 6.54, 9.38], [3.8, 1.75, 9.11], [8.67, 9.15, 9.39], [6.69, 1.09, 9.4], [6.23, 3.75, 9.93], [1.27, 1.06, 9.89], [9.13, 6.49, 9.92], [3.85, 9.19, 9.89], [7.54, 7.77, 10.62], [7.82, 2.48, 10.62], [2.59, 2.45, 10.81], [2.53, 7.8, 10.81], [5.23, 0.36, 10.73], [9.99, 4.84, 10.84], [10.13, 9.89, 10.73], [5.37, 5.4, 10.84], [9.19, 1.2, 11.81], [3.98, 3.89, 11.76], [6.17, 9.04, 11.81], [1.14, 6.35, 11.76], [3.57, 1.12, 12.09], [1.54, 9.12, 12.09], [6.74, 6.27, 12.17], [8.62, 3.98, 12.17], [3.92, 6.67, 12.06], [6.39, 1.57, 12.24], [8.97, 8.68, 12.24], [1.2, 3.57, 12.06], [2.56, 5.12, 12.95], [7.68, 0.0, 13.02], [9.9, 2.55, 13.34], [0.3, 7.68, 13.33], [5.46, 7.69, 13.34], [4.81, 2.56, 13.33], [7.68, 5.12, 13.73], [2.56, 0.0, 13.69], [6.35, 3.56, 14.47], [3.89, 8.68, 14.47], [1.23, 1.56, 14.47], [9.01, 6.68, 14.47], [6.68, 9.13, 14.59], [8.68, 1.11, 14.59], [3.56, 4.01, 14.59], [1.56, 6.23, 14.59], [1.11, 9.01, 14.93], [6.23, 6.35, 14.93], [4.01, 1.23, 14.93], [9.13, 3.89, 14.93], [2.56, 2.56, 15.92], [2.56, 7.68, 15.92], [7.68, 7.68, 15.92], [7.68, 2.56, 15.92], [0.0, 5.46, 15.92], [5.12, 9.9, 15.92], [5.12, 4.78, 15.92], [0.0, 0.34, 15.92], [4.01, 6.35, 16.92], [9.13, 9.01, 16.92], [1.11, 3.89, 16.92], [6.23, 1.23, 16.92], [8.68, 6.23, 17.25], [6.68, 4.01, 17.25], [1.56, 1.11, 17.25], [3.56, 9.13, 17.25], [9.01, 1.56, 17.37], [1.23, 6.68, 17.37], [3.89, 3.56, 17.37], [6.35, 8.68, 17.37], [7.68, 0.0, 18.14], [2.56, 5.12, 18.14], [4.78, 7.68, 18.48], [5.46, 2.56, 18.48], [0.34, 2.56, 18.48], [9.9, 7.68, 18.48], [2.56, 0.0, 18.82], [7.68, 5.12, 18.82], [1.23, 8.68, 19.59], [9.01, 3.56, 19.59], [6.35, 6.68, 19.59], [3.89, 1.56, 19.59], [1.56, 4.01, 19.71], [3.56, 6.23, 19.71], [8.68, 9.13, 19.71], [6.68, 1.11, 19.71], [6.23, 3.89, 20.05], [1.11, 1.23, 20.05], [9.13, 6.35, 20.05], [4.01, 9.01, 20.05], [7.68, 7.68, 21.04], [7.68, 2.56, 21.04], [2.56, 2.56, 21.04], [2.56, 7.68, 21.04], [5.12, 0.34, 21.04], [0.0, 4.78, 21.04], [0.0, 9.9, 21.04], [5.12, 5.46, 21.04], [9.13, 1.23, 22.04], [4.01, 3.89, 22.04], [6.23, 9.01, 22.04], [1.11, 6.35, 22.04], [3.56, 1.11, 22.37], [1.56, 9.13, 22.37], [6.68, 6.23, 22.37], [8.68, 4.01, 22.37], [3.89, 6.68, 22.49], [6.35, 1.56, 22.49], [9.01, 8.68, 22.49], [1.23, 3.56, 22.49], [2.56, 5.12, 23.25], [7.68, 0.01, 23.26], [9.93, 2.55, 23.66], [0.36, 7.68, 23.65], [5.42, 7.68, 23.63], [4.77, 2.56, 23.66], [7.67, 5.1, 24.03], [2.55, 10.24, 23.98], [6.31, 3.58, 24.92], [3.85, 8.64, 24.75], [1.25, 1.56, 24.75], [9.06, 6.63, 24.86], [6.66, 9.15, 24.79], [8.68, 1.09, 24.84], [3.51, 4.01, 24.82], [1.64, 6.25, 24.82], [1.06, 9.02, 25.19], [6.24, 6.36, 25.18], [4.04, 1.21, 25.15], [9.11, 3.87, 25.21], [2.65, 2.46, 26.38], [2.46, 7.77, 26.42], [7.68, 7.84, 26.06], [7.69, 2.38, 26.16], [0.25, 5.38, 26.14], [5.05, 9.89, 26.23], [4.87, 4.87, 26.18], [0.04, 0.33, 26.31], [4.02, 6.46, 27.33], [8.95, 9.13, 27.13], [1.12, 3.79, 27.17], [6.34, 1.08, 27.11], [1.52, 1.1, 27.59], [3.59, 9.18, 27.58], [8.96, 1.66, 27.71], [1.18, 6.55, 27.6], [3.9, 3.69, 27.58], [6.35, 8.49, 27.54], [7.58, 10.16, 28.37], [2.52, 5.08, 28.62], [4.72, 7.93, 28.8], [0.44, 2.43, 28.8], [1.34, 3.93, 29.91], [3.36, 6.85, 30.16], [3.71, 5.12, 50.52], [7.98, 7.62, 49.85], [1.1, 4.27, 49.86], [5.37, 6.79, 48.91], [2.8, 4.21, 49.19], [4.55, 0.82, 48.31], [2.67, 5.96, 48.37], [9.67, 9.19, 48.38], [3.76, 8.51, 47.8], [1.98, 0.07, 47.81], [2.06, 3.47, 47.59], [1.08, 7.61, 46.91], [3.67, 10.21, 46.97], [5.32, 6.76, 46.24], [3.51, 1.63, 46.13], [5.31, 10.01, 46.11], [9.77, 9.37, 45.53], [2.81, 6.03, 45.51], [2.79, 9.36, 45.52], [7.1, 8.5, 44.82], [4.52, 5.94, 44.75], [1.02, 7.61, 44.13], [4.35, 7.63, 44.0], [1.11, 0.79, 44.0], [0.44, 5.11, 43.4], [8.8, 6.83, 43.39], [3.77, 5.13, 43.26], [2.82, 9.36, 42.63], [0.26, 6.8, 42.63], [7.0, 8.47, 41.99], [0.09, 8.48, 41.86], [1.96, 6.76, 41.86], [1.29, 0.85, 41.26], [4.53, 7.69, 41.25], [9.74, 5.98, 41.12], [3.67, 5.09, 40.49], [6.23, 7.65, 40.49], [2.73, 9.32, 39.85], [6.06, 9.33, 39.72], [2.82, 2.49, 39.72], [2.14, 6.82, 39.12], [0.27, 8.54, 39.12], [5.47, 6.83, 38.99], [4.53, 0.82, 38.35], [1.97, 8.5, 38.35], [3.58, 5.05, 37.71], [1.79, 10.19, 37.58], [3.67, 8.47, 37.59], [8.12, 7.67, 36.98], [1.12, 4.27, 36.98], [1.21, 7.69, 36.85], [5.36, 6.81, 36.29], [2.82, 4.23, 36.24], [4.49, 0.8, 35.48], [2.69, 5.9, 35.4], [9.64, 9.27, 35.41], [3.78, 8.53, 34.85], [2.0, 0.24, 34.69], [2.0, 3.32, 34.81], [1.19, 7.66, 34.07], [3.72, 10.19, 34.0], [5.0, 7.2, 32.7], [3.78, 1.65, 33.15], [5.44, 10.06, 33.28], [9.92, 9.46, 32.43], [2.7, 5.98, 32.5], [2.89, 9.37, 32.58], [2.15, 3.4, 32.15], [9.56, 0.88, 31.68], [6.04, 9.46, 29.94], [0.91, 1.03, 30.67], [8.74, 9.97, 30.28], [8.83, 0.0, 50.52], [2.86, 2.51, 49.85], [6.22, 9.39, 49.86], [0.25, 1.67, 48.91], [7.92, 9.33, 49.19], [9.67, 5.94, 48.31], [7.79, 0.84, 48.37], [4.55, 4.07, 48.38], [8.88, 3.39, 47.8], [7.1, 5.19, 47.81], [7.18, 8.59, 47.59], [6.2, 2.49, 46.91], [8.79, 5.09, 46.97], [0.2, 1.64, 46.24], [8.63, 6.75, 46.13], [0.19, 4.89, 46.11], [4.65, 4.25, 45.53], [7.93, 0.91, 45.51], [7.91, 4.24, 45.52], [1.98, 3.38, 44.82], [9.64, 0.82, 44.75], [6.14, 2.49, 44.13], [9.47, 2.51, 44.0], [6.23, 5.91, 44.0], [5.56, 10.23, 43.4], [3.68, 1.71, 43.39], [8.89, 0.01, 43.26], [7.94, 4.24, 42.63], [5.38, 1.68, 42.63], [1.88, 3.35, 41.99], [5.21, 3.36, 41.86], [7.08, 1.64, 41.86], [6.41, 5.97, 41.26], [9.65, 2.57, 41.25], [4.62, 0.86, 41.12], [8.79, 10.21, 40.49], [1.11, 2.53, 40.49], [7.85, 4.2, 39.85], [0.94, 4.21, 39.72], [7.94, 7.61, 39.72], [7.26, 1.7, 39.12], [5.39, 3.42, 39.12], [0.35, 1.71, 38.99], [9.65, 5.94, 38.35], [7.09, 3.38, 38.35], [8.7, 10.17, 37.71], [6.91, 5.07, 37.58], [8.79, 3.35, 37.59], [3.0, 2.55, 36.98], [6.24, 9.39, 36.98], [6.33, 2.57, 36.85], [0.24, 1.69, 36.28], [7.94, 9.35, 36.23], [9.63, 5.95, 35.46], [7.8, 0.77, 35.38], [4.53, 4.16, 35.46], [8.85, 3.44, 34.86], [7.11, 5.43, 34.7], [7.13, 8.45, 34.77], [6.22, 2.66, 34.07], [8.82, 5.1, 34.0], [0.06, 1.8, 33.06], [8.87, 6.8, 33.12], [0.28, 4.92, 33.28], [4.85, 4.51, 32.59], [7.86, 0.93, 32.44], [7.97, 4.27, 32.6], [7.14, 8.47, 32.14], [4.28, 6.02, 31.42], [9.06, 2.28, 30.55], [5.9, 6.6, 30.41], [4.03, 4.46, 30.33]], "relaxed_positions_A": [[8.83, 6.4, 7.08], [6.52, 3.85, 7.09], [5.66, 2.55, 8.32], [9.7, 7.69, 8.32], [2.56, 0.0, 8.71], [7.68, 5.13, 8.23], [1.32, 8.5, 9.11], [9.05, 3.71, 9.38], [6.3, 6.54, 9.38], [3.8, 1.75, 9.11], [8.67, 9.15, 9.39], [6.69, 1.09, 9.4], [6.23, 3.75, 9.93], [1.27, 1.06, 9.89], [9.13, 6.49, 9.92], [3.85, 9.19, 9.89], [7.54, 7.77, 10.62], [7.82, 2.48, 10.62], [2.59, 2.45, 10.81], [2.53, 7.8, 10.81], [5.23, 0.36, 10.73], [9.99, 4.84, 10.84], [10.13, 9.89, 10.73], [5.37, 5.4, 10.84], [9.19, 1.2, 11.81], [3.98, 3.89, 11.76], [6.17, 9.04, 11.81], [1.14, 6.35, 11.76], [3.57, 1.12, 12.09], [1.54, 9.12, 12.09], [6.74, 6.27, 12.17], [8.62, 3.98, 12.17], [3.92, 6.67, 12.06], [6.39, 1.57, 12.24], [8.97, 8.68, 12.24], [1.2, 3.57, 12.06], [2.56, 5.12, 12.95], [7.68, 0.0, 13.02], [9.9, 2.55, 13.34], [0.3, 7.68, 13.33], [5.46, 7.69, 13.34], [4.81, 2.56, 13.33], [7.68, 5.12, 13.73], [2.56, 0.0, 13.69], [6.35, 3.56, 14.47], [3.89, 8.68, 14.47], [1.23, 1.56, 14.47], [9.01, 6.68, 14.47], [6.68, 9.13, 14.59], [8.68, 1.11, 14.59], [3.56, 4.01, 14.59], [1.56, 6.23, 14.59], [1.11, 9.01, 14.93], [6.23, 6.35, 14.93], [4.01, 1.23, 14.93], [9.13, 3.89, 14.93], [2.56, 2.56, 15.92], [2.56, 7.68, 15.92], [7.68, 7.68, 15.92], [7.68, 2.56, 15.92], [0.0, 5.46, 15.92], [5.12, 9.9, 15.92], [5.12, 4.78, 15.92], [0.0, 0.34, 15.92], [4.01, 6.35, 16.92], [9.13, 9.01, 16.92], [1.11, 3.89, 16.92], [6.23, 1.23, 16.92], [8.68, 6.23, 17.25], [6.68, 4.01, 17.25], [1.56, 1.11, 17.25], [3.56, 9.13, 17.25], [9.01, 1.56, 17.37], [1.23, 6.68, 17.37], [3.89, 3.56, 17.37], [6.35, 8.68, 17.37], [7.68, 0.0, 18.14], [2.56, 5.12, 18.14], [4.78, 7.68, 18.48], [5.46, 2.56, 18.48], [0.34, 2.56, 18.48], [9.9, 7.68, 18.48], [2.56, 0.0, 18.82], [7.68, 5.12, 18.82], [1.23, 8.68, 19.59], [9.01, 3.56, 19.59], [6.35, 6.68, 19.59], [3.89, 1.56, 19.59], [1.56, 4.01, 19.71], [3.56, 6.23, 19.71], [8.68, 9.13, 19.71], [6.68, 1.11, 19.71], [6.23, 3.89, 20.05], [1.11, 1.23, 20.05], [9.13, 6.35, 20.05], [4.01, 9.01, 20.05], [7.68, 7.68, 21.04], [7.68, 2.56, 21.04], [2.56, 2.56, 21.04], [2.56, 7.68, 21.04], [5.12, 0.34, 21.04], [0.0, 4.78, 21.04], [0.0, 9.9, 21.04], [5.12, 5.46, 21.04], [9.13, 1.23, 22.04], [4.01, 3.89, 22.04], [6.23, 9.01, 22.04], [1.11, 6.35, 22.04], [3.56, 1.11, 22.37], [1.56, 9.13, 22.37], [6.68, 6.23, 22.37], [8.68, 4.01, 22.37], [3.89, 6.68, 22.49], [6.35, 1.56, 22.49], [9.01, 8.68, 22.49], [1.23, 3.56, 22.49], [2.57, 5.12, 23.21], [7.68, 0.0, 23.22], [9.93, 2.55, 23.61], [0.37, 7.69, 23.62], [5.43, 7.67, 23.6], [4.77, 2.55, 23.62], [7.66, 5.09, 24.01], [2.56, 10.22, 23.95], [6.29, 3.59, 24.92], [3.86, 8.63, 24.73], [1.24, 1.53, 24.69], [9.06, 6.61, 24.83], [6.67, 9.14, 24.76], [8.69, 1.09, 24.8], [3.5, 4.0, 24.78], [1.65, 6.25, 24.79], [1.1, 8.99, 25.17], [6.23, 6.35, 25.17], [4.03, 1.19, 25.11], [9.09, 3.86, 25.18], [2.62, 2.43, 26.26], [2.5, 7.75, 26.35], [7.68, 7.84, 26.0], [7.7, 2.37, 26.09], [0.24, 5.38, 26.04], [5.07, 9.88, 26.16], [4.85, 4.86, 26.12], [0.04, 0.31, 26.21], [4.0, 6.41, 27.4], [8.94, 9.13, 27.05], [1.12, 3.77, 27.09], [6.38, 1.05, 27.03], [1.51, 1.1, 27.49], [3.65, 9.12, 27.52], [8.96, 1.64, 27.65], [1.19, 6.5, 27.51], [3.87, 3.64, 27.48], [6.36, 8.49, 27.49], [7.61, 10.17, 28.28], [2.46, 4.98, 28.39], [4.78, 7.94, 28.74], [0.44, 2.39, 28.69], [1.37, 3.87, 29.8], [3.82, 7.69, 30.7], [3.72, 5.21, 50.38], [7.98, 7.71, 49.71], [1.11, 4.35, 49.73], [5.38, 6.87, 48.78], [2.81, 4.29, 49.05], [4.56, 0.9, 48.17], [2.67, 6.04, 48.23], [9.68, 9.27, 48.24], [3.76, 8.6, 47.67], [1.99, 0.16, 47.67], [2.06, 3.56, 47.45], [1.09, 7.7, 46.78], [3.68, 10.29, 46.83], [5.33, 6.84, 46.11], [3.51, 1.71, 46.0], [5.32, 10.09, 45.97], [9.78, 9.45, 45.39], [2.82, 6.12, 45.37], [2.8, 9.44, 45.39], [7.11, 8.58, 44.68], [4.53, 6.02, 44.62], [1.03, 7.7, 43.99], [4.36, 7.71, 43.86], [1.12, 0.87, 43.86], [0.44, 5.2, 43.26], [8.81, 6.92, 43.26], [3.77, 5.21, 43.13], [2.83, 9.44, 42.49], [0.27, 6.88, 42.49], [7.0, 8.55, 41.85], [0.09, 8.56, 41.72], [1.97, 6.84, 41.73], [1.3, 0.93, 41.12], [4.54, 7.77, 41.12], [9.75, 6.06, 40.99], [3.68, 5.17, 40.35], [6.24, 7.73, 40.35], [2.74, 9.4, 39.72], [6.07, 9.42, 39.58], [2.82, 2.58, 39.59], [2.15, 6.9, 38.98], [0.27, 8.62, 38.98], [5.48, 6.92, 38.85], [4.53, 0.91, 38.22], [1.98, 8.59, 38.21], [3.59, 5.14, 37.58], [1.8, 10.27, 37.45], [3.68, 8.55, 37.45], [8.12, 7.76, 36.85], [1.13, 4.36, 36.84], [1.21, 7.77, 36.71], [5.37, 6.89, 36.02], [2.83, 4.32, 36.09], [4.53, 0.85, 35.41], [2.69, 6.01, 35.31], [9.66, 9.36, 35.3], [3.74, 8.61, 34.74], [2.01, 0.36, 34.71], [2.01, 3.43, 34.67], [1.16, 7.75, 33.95], [3.7, 10.29, 33.93], [5.32, 7.07, 33.04], [3.77, 1.75, 33.11], [5.4, 10.09, 33.17], [9.89, 9.54, 32.38], [2.79, 6.13, 32.56], [2.75, 9.54, 32.56], [2.27, 3.57, 31.99], [9.6, 0.96, 31.57], [6.12, 9.5, 29.82], [0.91, 1.02, 30.54], [8.75, 10.07, 30.2], [8.83, 0.09, 50.38], [2.86, 2.59, 49.71], [6.23, 9.47, 49.73], [0.26, 1.75, 48.78], [7.93, 9.41, 49.05], [9.68, 6.02, 48.17], [7.79, 0.92, 48.23], [4.56, 4.15, 48.24], [8.88, 3.48, 47.67], [7.11, 5.27, 47.67], [7.18, 8.68, 47.45], [6.21, 2.58, 46.78], [8.8, 5.17, 46.83], [0.21, 1.72, 46.11], [8.63, 6.83, 46.0], [0.2, 4.97, 45.97], [4.66, 4.33, 45.39], [7.94, 1.0, 45.37], [7.92, 4.33, 45.39], [1.99, 3.46, 44.68], [9.65, 0.9, 44.62], [6.15, 2.58, 43.99], [9.48, 2.59, 43.86], [6.24, 5.99, 43.86], [5.56, 10.32, 43.26], [3.69, 1.8, 43.26], [8.89, 0.09, 43.13], [7.95, 4.32, 42.49], [5.39, 1.76, 42.49], [1.88, 3.43, 41.85], [5.21, 3.44, 41.72], [7.09, 1.72, 41.73], [6.42, 6.05, 41.12], [9.66, 2.65, 41.12], [4.63, 0.94, 40.99], [8.8, 10.29, 40.35], [1.12, 2.61, 40.35], [7.86, 4.28, 39.72], [0.95, 4.3, 39.58], [7.94, 7.7, 39.59], [7.27, 1.78, 38.98], [5.39, 3.5, 38.98], [0.36, 1.8, 38.85], [9.65, 6.03, 38.22], [7.09, 3.47, 38.21], [8.71, 10.26, 37.58], [6.92, 5.15, 37.45], [8.8, 3.43, 37.45], [3.0, 2.64, 36.85], [6.25, 9.48, 36.84], [6.33, 2.65, 36.71], [0.25, 1.78, 36.09], [7.95, 9.44, 36.09], [9.64, 5.98, 35.38], [7.8, 0.87, 35.27], [4.53, 4.25, 35.31], [8.91, 3.48, 34.71], [7.14, 5.4, 34.63], [7.17, 8.55, 34.63], [6.23, 2.74, 33.89], [8.85, 5.15, 33.88], [0.16, 1.88, 32.93], [8.85, 6.87, 33.06], [0.32, 5.01, 33.16], [4.86, 4.46, 32.38], [7.9, 1.05, 32.38], [8.01, 4.33, 32.48], [7.17, 8.59, 31.98], [4.41, 6.34, 31.54], [9.11, 2.38, 30.48], [6.07, 6.59, 30.48], [3.78, 5.13, 30.17]], "largest_force_eV_per_A": 0.089}, "notes_on_the_results": {"known_limit": "Where our DFT code holds a lanthanide's 4f shell in the core, it uses pslibrary's PAW files with an added f projector. That projector was set by agreement with VASP, so a repeat in VASP isn't wholly independent. ", "warnings": ["Alone, the slab of Lu₂O₃ has states deep in its gap, as a face that isn't fully reconstructed does. Its bare levels, the dipole and the work may therefore be far from a real surface's, and so may the line-up where the crystals hardly bond.", "BaTiF₆'s bare levels, and so the dipole, are those of its partly filled plane, and may be far from a real surface's. So may the line-up, where the crystals hardly bond.", "The joined cell has rearranged, moving an atom of O in Lu₂O₃ by 1.7 Å and an atom of F in BaTiF₆ by 2.8 Å, and another search could end elsewhere.", "The crystals have begun to react or mix, and the values include that. These atoms have lost at least half of their shortest bonds to their own crystal, and are bonded to the other: 1 O of Lu₂O₃ (from Lu to Ti) and 1 F of BaTiF₆ (from Ti to Lu).", "Relaxation hadn't settled in the joined cell (0.09 eV/Å)."]}, "run_times": ["structure search with the learned potential PET-MAD and D3 (304 atoms): 1,610 s on 16 vCPUs (Intel Xeon).", "r²SCAN+rVV10 potentials and edges of a bulk crystal in our DFT code (40 atoms): 13 s on 16 vCPUs (AMD EPYC).", "HSE06 band edges of a bulk crystal in our DFT code (40 atoms): 102 s on 60 vCPUs (AMD EPYC).", "r²SCAN+rVV10 potentials and edges of a bulk crystal in our DFT code (8 atoms): 5 s on 16 vCPUs (AMD EPYC).", "HSE06 band edges of a bulk crystal in our DFT code (8 atoms): 7 s on 16 vCPUs (AMD EPYC).", "r²SCAN+rVV10 relaxation of a slab in our DFT code, 6 runs (160 to 304 atoms): 1,693 to 34,539 s each on 16 vCPUs (AMD EPYC, Intel Xeon).", "r²SCAN+rVV10 single point of a slab in our DFT code, 4 runs (160 to 304 atoms): 221 to 6,349 s each on 16 vCPUs (AMD EPYC).", "r²SCAN+rVV10 relaxation of a slab in our DFT code (144 atoms): 103 s on 16 vCPUs (AMD EPYC).", "r²SCAN+rVV10 single point of a slab in our DFT code (144 atoms): 50 s on 16 vCPUs (AMD EPYC)."]}